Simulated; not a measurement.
{"material": "Fm-3m NaH(100) on I4/mmm Ba₂HfS₄(001)", "family": "junctions of semiconductors and insulators", "design": {"substrate": "Ba2HfS4", "film": "NaH", "fit": 1}, "method": "One abrupt interface between two stoichiometric slabs in vacuum, at 0 K, with the film strained to the substrate. Indices are on the axes of each space group's standard setting. Each crystal was relaxed beforehand in r²SCAN+rVV10 in VASP. The learned potential PET-MAD ranked its faces and endings, and with D3 chose the arrangement, and but for magnetic metals and some other magnets set the film's thinning and inner displacements and each slab's far face, which DFT holds as they are. r²SCAN+rVV10 in our DFT code (PAW, 480 eV, dipole correction) relaxed up to 6 Å on each side of the interface, and the same atoms of each slab alone, for up to three pairs of endings. The values are those of the pair with the highest work of separation less the cost of its two cuts, which is the potential's less what the bare slabs gain in DFT. Band edges are those of the unstrained bulk crystals in HSE06, plus any spin–orbit shift from r²SCAN in VASP, lined up by the atoms' potentials in each slab's middle, and followed to the interface along any field there.", "check_against_measurements": {"summary": "The valence offsets were compared with published measurements on 103 pairs, whatever face was measured, and the conduction offsets on 40, many of them derived from measured gaps. They were 0.91 and 0.93 eV off (root mean square). Half of the valence offsets were within 0.38 eV, but 19 missed by over 1 eV, and the worst by 3.9 eV. Sorted afterwards, those with a face that is said to be made neutral by a partly filled plane, or with a warning of a field, did no better than predicting no change, and those with a gap of over 6 eV were about 1.2 eV off. The work and the dipole are unchecked. About a fifth of the library was added after this comparison: most of its magnets, ordered alloys and semimetals, every crystal of over 24 atoms, and those with Pr, Nd or a noble gas.", "properties": {"valence offset": {"bar": "missed, with a mean error in a change of 0.92 eV, against a bar of 0.35 and 1.76 for predicting no change", "least_change_taken_as_resolved": "0.95 eV"}, "conduction offset": {"bar": "missed, with a mean error in a change of 0.70 eV, against a bar of 0.35 and 1.42 for predicting no change", "least_change_taken_as_resolved": "0.95 eV"}}}, "known_limit": "Our DFT code often warns that a k-mesh, which is shifted off Γ, lacks the crystal's symmetry. For 107 bulk crystals with that warning, the HSE06 gaps were within 0.1 eV of VASP's. Its effect on the slabs is untested.", "warnings": ["Nothing tests how far the two crystals would react in time, or whether this interface could be grown. Other faces, endings or oxygen contents can give very different values."], "substrate": {"formula": "Ba2HfS4", "space_group": "I4/mmm", "lattice_lengths_A": [4.922, 4.922, 15.737], "face": "(001)", "cells_in_the_ending": 1, "outer_planes_before_relaxing": "S, Ba at 0.3 Å, HfS₂ at 2.6 Å", "on_the_relaxed_bare_face": "each element's outermost atom lies at a depth of 0.0 Å for S, 0.4 Å for Ba and 2.5 Å for Hf", "hse06_gap_eV": 1.62, "r2scan_rvv10_gap_without_spin_orbit_coupling_eV": 1.15, "spin_orbit_coupling_included": true, "bare_ionisation_energy_eV": 4.91, "bare_electron_affinity_eV": 3.29}, "film": {"formula": "NaH", "space_group": "Fm-3m", "lattice_lengths_A": [4.759, 4.759, 4.759], "face": "(100)", "cells_in_the_ending": 1, "outer_planes_before_relaxing": "NaH, NaH at 2.4 Å", "on_the_relaxed_bare_face": "each element's outermost atom lies at a depth of 0.0 Å for H and 0.0 Å for Na", "note": "The lattice lengths are the unstrained crystal's, and the bare levels the strained film's.", "hse06_gap_eV": 4.9, "r2scan_rvv10_gap_without_spin_orbit_coupling_eV": 4.4, "spin_orbit_coupling_included": false, "bare_ionisation_energy_eV": 5.11, "bare_electron_affinity_eV": 0.21}, "fit": "2 cells of NaH(100) on 1 of Ba₂HfS₄(001), with [010] along [010], in 24.2 Å² and 53 atoms; the film is strained by +3.4% and +3.4% in the plane and −1.1% along its normal", "values": {"valence_offset_eV": -0.21, "conduction_offset_eV": 3.06, "work_of_separation_J_per_m2": 0.32, "shortest_distance_across_A": 2.89, "interface_dipole_eV": -0.01, "alignment": "straddling (type I), with the lower conduction edge in Ba₂HfS₄ and the higher valence edge in Ba₂HfS₄"}, "standard_errors": {}, "definitions": {"valence_offset_eV": "The film's valence edge less the substrate's.", "conduction_offset_eV": "The film's conduction edge less the substrate's.", "work_of_separation_J_per_m2": "The energy to part the interface into two relaxed slabs, with the film still strained.", "shortest_distance_across_A": "The shortest distance between an atom of the substrate and one of the film.", "interface_dipole_eV": "How far joining raises the film's levels against the substrate's, from where a common vacuum level puts them."}, "search": ["the learned potential PET-MAD, with D3's dispersion, relaxed 32 placings, and has a work of separation of 0.46 J/m² for this one", "Ba₂HfS₄ ends, before relaxing and in one cell of its face, in S, Ba at 0.3 Å, HfS₂ at 2.6 Å", "NaH ends, before relaxing and in one cell of its face, in NaH, NaH at 2.4 Å"], "other_endings": [], "bonding": "shortest distance across 2.89 Å (H–Ba, the film's atom first); contacts within 1.17 times their covalent radii and 0.7 Å of both atoms' shortest: none", "structure": {"cell_A": [[4.922, 0.0, 0.0], [0.0, 4.922, 0.0], [0.0, 0.0, 53.76]], "symbols": "S Ba Hf S S Ba S S Ba Hf S S Ba S S Ba Hf S S Ba S Na H Na H Na H Na H Na H Na H Na H Na H Na H Na H Na H Na H Na H Na H Na H Na H", "substrate_atoms": 21, "positions_from_the_learned_potential_A": [[4.92, 4.92, 6.9], [2.46, 2.46, 7.32], [0.0, 4.92, 9.42], [2.46, 4.92, 9.46], [0.0, 2.46, 9.46], [2.46, 2.46, 11.69], [4.92, 4.92, 12.01], [2.46, 2.46, 14.77], [4.92, 4.92, 15.08], [2.46, 2.46, 17.32], [4.92, 2.46, 17.32], [2.46, 4.92, 17.32], [0.0, 0.0, 19.56], [2.46, 2.46, 19.88], [4.92, 4.92, 22.63], [2.46, 2.46, 22.95], [4.91, 0.01, 25.19], [2.46, 0.02, 25.19], [4.9, 2.46, 25.19], [2.38, 2.54, 27.31], [0.04, 4.87, 27.75], [1.81, 3.12, 46.84], [1.8, 0.66, 46.86], [1.82, 0.67, 44.5], [1.81, 3.12, 44.49], [1.81, 3.12, 42.15], [4.27, 3.12, 42.15], [1.81, 0.66, 39.79], [1.81, 3.12, 39.79], [1.81, 3.12, 37.44], [4.27, 3.12, 37.44], [1.81, 0.66, 35.08], [1.81, 3.12, 35.08], [1.84, 3.09, 32.71], [1.77, 0.64, 32.75], [1.7, 0.58, 30.33], [1.92, 3.01, 30.11], [4.27, 0.66, 46.84], [4.27, 3.12, 46.86], [4.28, 3.13, 44.5], [4.27, 0.66, 44.49], [4.27, 0.66, 42.15], [1.81, 0.66, 42.15], [4.27, 3.12, 39.79], [4.27, 0.66, 39.79], [4.27, 0.66, 37.44], [1.81, 0.66, 37.44], [4.27, 3.12, 35.08], [4.27, 0.66, 35.08], [4.25, 0.68, 32.76], [4.3, 3.17, 32.74], [4.35, 3.22, 30.33], [4.15, 0.77, 30.61]], "relaxed_positions_A": [[4.92, 4.92, 6.9], [2.46, 2.46, 7.32], [0.0, 4.92, 9.42], [2.46, 4.92, 9.46], [0.0, 2.46, 9.46], [2.46, 2.46, 11.69], [4.92, 4.92, 12.01], [2.46, 2.46, 14.77], [4.92, 4.92, 15.08], [2.46, 2.46, 17.32], [4.92, 2.46, 17.32], [2.46, 4.92, 17.32], [0.0, 0.0, 19.56], [2.46, 2.46, 19.88], [4.92, 4.92, 22.63], [2.46, 2.46, 22.95], [4.9, 0.02, 25.21], [2.45, 0.03, 25.19], [4.89, 2.47, 25.19], [2.37, 2.56, 27.36], [0.04, 4.88, 27.75], [1.81, 3.12, 46.97], [1.8, 0.66, 46.99], [1.82, 0.66, 44.62], [1.81, 3.12, 44.62], [1.81, 3.12, 42.27], [4.27, 3.12, 42.27], [1.81, 0.66, 39.92], [1.81, 3.12, 39.92], [1.81, 3.12, 37.56], [4.27, 3.12, 37.56], [1.81, 0.66, 35.21], [1.81, 3.12, 35.21], [1.84, 3.09, 32.84], [1.78, 0.64, 32.86], [1.71, 0.59, 30.46], [1.92, 3.01, 30.18], [4.27, 0.66, 46.97], [4.26, 3.12, 46.99], [4.28, 3.13, 44.62], [4.27, 0.66, 44.62], [4.27, 0.66, 42.27], [1.81, 0.66, 42.27], [4.27, 3.12, 39.92], [4.27, 0.66, 39.92], [4.27, 0.66, 37.56], [1.81, 0.66, 37.56], [4.27, 3.12, 35.21], [4.27, 0.66, 35.21], [4.25, 0.68, 32.88], [4.29, 3.14, 32.86], [4.34, 3.22, 30.46], [4.18, 0.75, 30.7]], "largest_force_eV_per_A": 0.068}, "run_times": ["structure search with the learned potential PET-MAD and D3 (53 atoms): 75 s on 16 vCPUs (AMD EPYC).", "r²SCAN+rVV10 potentials and edges of a bulk crystal in our DFT code, 2 runs (2 to 7 atoms): 5 to 10 s each on 16 vCPUs (AMD EPYC).", "HSE06 band edges of a bulk crystal in our DFT code, 2 runs (2 to 7 atoms): 4 to 9 s each on 16 vCPUs (AMD EPYC).", "r²SCAN+rVV10 relaxation of a slab in our DFT code, 3 runs (21 to 53 atoms): 18 to 118 s each on 16 vCPUs (Intel Xeon).", "r²SCAN+rVV10 single point of a slab in our DFT code, 3 runs (21 to 53 atoms): 12 to 26 s each on 16 vCPUs (AMD EPYC, Intel Xeon)."]}